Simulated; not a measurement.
{"formula": "La10Ge3Se7", "space_group": "C2/m", "property": "plasma frequency and Fermi velocity", "method": {"name": "r²SCAN+rVV10", "program": "The DFT code and BoltzTraP2 26.3.1", "known_error": "In our tests on 28 metals, its plasma frequencies missed the measured ones by 13% in the median and were mostly too high, most of all in the magnets Fe and FeSn, at 1.7 and 2.6 times the measured."}, "notes": ["BoltzTraP2 interpolated the bands from 2408 irreducible k-points. The sums over the Fermi surface are at 300 K, without spin–orbit coupling. The plasma frequency is Drude's, unscreened. All electrons are taken to have one mean free path λ, which isn't calculated. Correlations that make electrons heavier are left out."], "values": {"plasma_frequency_eV": 3.31, "rms_fermi_velocity_1e5_m_per_s": 5.79, "resistivity_times_mean_free_path_1e-16_ohm_m2": 26.6, "lowest_plasma_frequency_eV": 3.18, "highest_plasma_frequency_eV": 3.41, "resistivity_times_mean_free_path_along_best_axis_1e-16_ohm_m2": 25.0, "resistivity_times_mean_free_path_along_worst_axis_1e-16_ohm_m2": 29.5}, "structure": {"cell": {"a": 7.525, "b": 21.694, "c": 7.535, "beta": 109.55}, "sites": [["La", "4i", 0.2461, 0, 0.7551], ["La", "8j", 0.25, 0.2985, 0.2576], ["La", "8j", 0.2493, 0.4001, 0.7499], ["Ge", "2a", 0, 0, 0], ["Ge", "4h", 0, 0.3013, 0.5], ["Se", "2d", 0, 0.5, 0.5], ["Se", "4g", 0, 0.2001, 0], ["Se", "4g", 0, 0.3998, 0], ["Se", "4h", 0, 0.0993, 0.5]], "relaxed_in": "r²SCAN+rVV10", "starting_structure": "a guess, made by putting other elements into another crystal's structure, and relaxing or resizing it with learned potentials"}, "ground_state": {"method": "r²SCAN+rVV10", "program": "dft", "energy_above_hull_meV_per_atom": 0, "magnetic_order": "none"}, "notes_on_the_results": {"notes": ["The plasma frequency is 3.41 eV along [101], 3.34 along [10−1] and 3.18 along b, with a root mean square of 3.31. On their own k-mesh, these sums have 0.36 states per eV and atom at the Fermi level.", "The resistivity times λ is 25.0 × 10⁻¹⁶ Ω m² at 3° from [101], 25.7 at 3° from [10−1] and 29.5 along b, with a harmonic mean of 26.6."]}, "run_times": {"this_property": ["r²SCAN+rVV10 single point with band energies, 11 runs (20 atoms, 108 k-points): from 55 s (bands at 48 k-points) to 3.0 min (bands at 802 k-points) on 16 vCPUs (AMD EPYC), summing to 20 min.", "BoltzTraP2, band interpolation and Boltzmann transport, 5 runs (20 atoms, 7 bands): from 2 s (48 irreducible k-points) to 32 s (2,408 irreducible k-points) on 4 vCPUs (AMD EPYC), summing to 44 s.", "Together these used 5.4 vCPU-hours."]}}